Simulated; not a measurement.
{"formula": "TlSi3BO8", "space_group": "P-1", "property": "Bader charges", "method": {"name": "r²SCAN, with Bader's analysis of the density", "program": "our DFT code", "known_error": "In our tests on over 100 crystals, our DFT code's and VASP's mean charges of an element differed by 0.01 e in the median, and by about 0.3 e at most, in perchlorates, where our DFT code's match a calculation with all the electrons."}, "notes": ["Sites are numbered by element in the order of the structure's list, and are given only where an element's atoms differ by 0.05 e or more.", "A Bader charge is not an oxidation state: in a salt it's usually smaller, and in an alloy it also counts how the atoms share the space.", "Our own script averages the atoms' charges, and gives any maximum of the density on a bond between two like atoms of a non-metal or metalloid to those atoms.", "The values leave out spin–orbit coupling.", "The remaining notes are on the crystal's structure and ground state.", "The gap in r²SCAN is typically 20 to 30% too narrow, by our tests.", "With spin–orbit coupling a gap in r²SCAN is usually too narrow, so it needn't be nearer the real one than the gap without."], "values": {"mean_charges_e": {"Tl": 0.85, "Si": 3.35, "B": 2.47, "O": -1.67}, "charges_of_unlike_sites_e": {"O1": -1.64, "O2": -1.69, "O3": -1.65, "O4": -1.68, "O5": -1.66, "O6": -1.69, "O7": -1.66, "O8": -1.69}, "mean_basin_volumes_Å3": {"Tl": 29.5, "Si": 2.7, "B": 1.1, "O": 16.0}}, "structure": {"cell": {"a": 6.912, "b": 7.548, "c": 7.694, "alpha": 109.59, "beta": 104.15, "gamma": 107.52}, "sites": [["Tl", "2i", 0.1741, 0.2872, 0.2931], ["Si", "2i", 0.2043, 0.8067, 0.2052], ["Si", "2i", 0.3202, 0.8521, 0.6216], ["Si", "2i", 0.3433, 0.5977, 0.8641], ["B", "2i", 0.2248, 0.1978, 0.8275], ["O", "2i", 0.0134, 0.1561, 0.8582], ["O", "2i", 0.2135, 0.6419, 0.0127], ["O", "2i", 0.2025, 0.0006, 0.6829], ["O", "2i", 0.2288, 0.7283, 0.3786], ["O", "2i", 0.2713, 0.3523, 0.7518], ["O", "2i", 0.2604, 0.669, 0.6915], ["O", "2i", 0.3956, 0.2669, 0.0229], ["O", "2i", 0.4134, 0.0289, 0.2921]], "relaxed_in": "r²SCAN", "starting_structure": "a guess, made by putting other elements into another crystal's structure, and relaxing or resizing it with learned potentials"}, "ground_state": {"method": "r²SCAN", "program": "our DFT code", "energy_above_hull_meV_per_atom": 5, "magnetic_order": "none"}, "run_times": {"this_property": ["Our DFT code, r²SCAN single point with Bader charges (26 atoms, 150 k-points): 23 s on 16 vCPUs (Intel Xeon)."]}}